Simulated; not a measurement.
{"material": "I4/mmm Ba₂SnO₄(001) on Pnma PbCl₂(100)", "family": "junctions of semiconductors and insulators", "design": {"substrate": "PbCl2", "film": "Ba2SnO4", "fit": 1}, "method": "One abrupt interface between two stoichiometric slabs in vacuum, at 0 K, with the film strained to the substrate. Indices are on the axes of each space group's standard setting. Each crystal was relaxed beforehand in r²SCAN+rVV10 in VASP. The learned potential PET-MAD ranked its faces and endings, and with D3 chose the arrangement, and but for magnetic metals and some other magnets set the film's thinning and inner displacements and each slab's far face, which DFT holds as they are. r²SCAN+rVV10 in our DFT code (PAW, 480 eV, dipole correction) relaxed up to 6 Å on each side of the interface, and the same atoms of each slab alone, for up to three pairs of endings. The values are those of the pair with the highest work of separation less the cost of its two cuts, which is the potential's less what the bare slabs gain in DFT. Band edges are those of the unstrained bulk crystals in HSE06, plus any spin–orbit shift from r²SCAN in VASP, lined up by the atoms' potentials in each slab's middle, and followed to the interface along any field there.", "check_against_measurements": {"summary": "The valence offsets were compared with published measurements on 103 pairs, whatever face was measured, and the conduction offsets on 40, many of them derived from measured gaps. They were 0.91 and 0.93 eV off (root mean square). Half of the valence offsets were within 0.38 eV, but 19 missed by over 1 eV, and the worst by 3.9 eV. Sorted afterwards, those with a face that is said to be made neutral by a partly filled plane, or with a warning of a field, did no better than predicting no change, and those with a gap of over 6 eV were about 1.2 eV off. The work and the dipole are unchecked. About a fifth of the library was added after this comparison: most of its magnets, ordered alloys and semimetals, every crystal of over 24 atoms, and those with Pr, Nd or a noble gas.", "properties": {"valence offset": {"bar": "missed, with a mean error in a change of 0.92 eV, against a bar of 0.35 and 1.76 for predicting no change", "least_change_taken_as_resolved": "0.95 eV"}, "conduction offset": {"bar": "missed, with a mean error in a change of 0.70 eV, against a bar of 0.35 and 1.42 for predicting no change", "least_change_taken_as_resolved": "0.95 eV"}}}, "warnings": ["Nothing tests how far the two crystals would react in time, or whether this interface could be grown. Other faces, endings or oxygen contents can give very different values."], "caution": "Some of these results are doubtful; see the notes after them.", "substrate": {"formula": "PbCl2", "space_group": "Pnma", "lattice_lengths_A": [7.567, 4.524, 9.055], "face": "(100)", "cells_in_the_ending": 1, "outer_planes_before_relaxing": "Cl, Cl at 1.2 Å, Pb₂ at 2.1 Å, Cl at 2.9 Å", "on_the_relaxed_bare_face": "each element's outermost atom lies at a depth of 0.0 Å for Cl and 1.6 Å for Pb", "r2scan_rvv10_gap_without_spin_orbit_coupling_eV": 4.26, "spin_orbit_coupling_included": true, "bare_ionisation_energy_eV": 8.35}, "film": {"formula": "Ba2SnO4", "space_group": "I4/mmm", "lattice_lengths_A": [4.144, 4.144, 13.277], "face": "(001)", "cells_in_the_ending": 1, "outer_planes_before_relaxing": "BaO, SnO₂ at 2.1 Å", "on_the_relaxed_bare_face": "each element's outermost atom lies at a depth of 0.0 Å for O, 0.1 Å for Ba and 2.1 Å for Sn", "note": "The lattice lengths are the unstrained crystal's, and the bare levels the strained film's.", "r2scan_rvv10_gap_without_spin_orbit_coupling_eV": 3.47, "spin_orbit_coupling_included": true, "bare_ionisation_energy_eV": 4.73}, "fit": "5 cells of Ba₂SnO₄(001) on 2 of PbCl₂(100), with [120] along [010], in 81.9 Å² and 165 atoms; the film is strained by −2.3% and −2.4% in the plane and +1.9% along its normal", "values": {"valence_offset_eV": 3.29, "work_of_separation_J_per_m2": 0.23, "shortest_distance_across_A": 3.17, "interface_dipole_eV": -0.33, "alignment": "staggered (type II), with the lower conduction edge in PbCl₂ and the higher valence edge in Ba₂SnO₄"}, "standard_errors": {}, "definitions": {"valence_offset_eV": "The film's valence edge less the substrate's.", "work_of_separation_J_per_m2": "The energy to part the interface into two relaxed slabs, with the film still strained.", "shortest_distance_across_A": "The shortest distance between an atom of the substrate and one of the film.", "interface_dipole_eV": "How far joining raises the film's levels against the substrate's, from where a common vacuum level puts them."}, "search": ["the learned potential PET-MAD, with D3's dispersion, relaxed 32 placings of 2 pairs of endings, and has a work of separation of 0.36 J/m² for this one", "PbCl₂ ends, before relaxing and in one cell of its face, in Cl, Cl at 1.2 Å, Pb₂ at 2.1 Å, Cl at 2.9 Å", "Ba₂SnO₄ ends, before relaxing and in one cell of its face, in BaO, SnO₂ at 2.1 Å"], "bonding": "shortest distance across 3.17 Å (Ba–Cl, the film's atom first); contacts within 1.17 times their covalent radii and 0.7 Å of both atoms' shortest: Ba–Cl 4.9 per nm² at 3.17–3.61 Å", "structure": {"cell_A": [[9.048, 0.0, 0.0], [0.0, 9.055, 0.0], [0.0, 0.0, 53.76]], "symbols": "Cl Cl Pb Pb Cl Cl Cl Cl Pb Pb Cl Cl Cl Cl Pb Pb Cl Cl Cl Cl Pb Pb Cl Cl Cl Cl Pb Pb Cl Cl Cl Cl Pb Pb Cl Cl Cl Cl Pb Pb Cl Cl Cl Cl Pb Pb Cl Cl Cl Cl Pb Pb Cl Cl Cl Cl Pb Pb Cl Cl O Ba Sn O O Ba O O Ba Sn O O Ba O O Ba Sn O O Ba O O Ba Sn O O Ba O O Ba Sn O O Ba O O Ba Sn O O Ba O O Ba Sn O O Ba O O Ba Sn O O Ba O O Ba Sn O O Ba O O Ba Sn O O Ba O O Ba Sn O O Ba O O Ba Sn O O Ba O O Ba Sn O O Ba O O Ba Sn O O Ba O O Ba Sn O O Ba O", "substrate_atoms": 60, "positions_from_the_learned_potential_A": [[3.4, 5.97, 7.23], [1.14, 8.73, 8.07], [1.15, 5.9, 8.89], [3.39, 0.97, 9.35], [3.39, 3.81, 9.87], [3.39, 7.61, 10.83], [1.13, 1.46, 11.25], [1.13, 5.22, 12.12], [1.13, 8.18, 12.84], [3.39, 3.65, 13.02], [3.39, 0.68, 13.74], [3.39, 6.0, 14.65], [1.13, 3.06, 14.98], [1.13, 8.38, 15.89], [1.13, 5.4, 16.62], [3.39, 0.88, 16.8], [3.39, 3.85, 17.53], [3.39, 7.59, 18.44], [1.13, 1.47, 18.77], [1.13, 5.21, 19.68], [1.13, 8.18, 20.4], [3.37, 3.6, 20.39], [3.38, 0.68, 21.29], [3.37, 5.9, 22.17], [1.15, 3.02, 22.57], [1.23, 8.26, 23.65], [1.14, 5.39, 24.06], [3.26, 1.26, 24.28], [3.43, 4.31, 25.47], [1.03, 1.7, 25.89], [7.92, 5.97, 7.23], [5.66, 8.73, 8.07], [5.68, 5.9, 8.89], [7.91, 0.97, 9.35], [7.92, 3.81, 9.87], [7.92, 7.61, 10.83], [5.66, 1.46, 11.25], [5.65, 5.22, 12.12], [5.66, 8.18, 12.84], [7.92, 3.65, 13.02], [7.92, 0.68, 13.74], [7.92, 6.0, 14.65], [5.66, 3.06, 14.98], [5.66, 8.38, 15.89], [5.66, 5.4, 16.62], [7.92, 0.88, 16.8], [7.92, 3.85, 17.53], [7.92, 7.59, 18.44], [5.66, 1.47, 18.77], [5.66, 5.21, 19.68], [5.66, 8.18, 20.4], [7.92, 3.61, 20.41], [7.93, 0.65, 21.35], [7.94, 5.93, 22.18], [5.66, 3.02, 22.64], [5.59, 8.34, 23.56], [5.61, 5.46, 24.05], [7.67, 1.46, 24.39], [7.81, 4.26, 25.44], [5.51, 1.41, 26.12], [7.16, 2.09, 46.53], [6.26, 8.43, 46.47], [7.16, 2.09, 44.47], [5.35, 1.19, 44.47], [8.06, 0.28, 44.47], [6.25, 8.43, 42.47], [7.16, 2.09, 42.37], [6.25, 8.43, 39.82], [7.16, 2.09, 39.71], [6.26, 8.43, 37.71], [8.06, 0.28, 37.71], [5.35, 1.19, 37.71], [5.35, 5.71, 35.72], [6.25, 8.43, 35.61], [7.15, 2.09, 33.08], [6.26, 8.43, 32.94], [7.16, 2.09, 30.98], [5.35, 1.18, 30.96], [8.06, 0.27, 31.01], [6.26, 8.46, 28.92], [5.35, 5.71, 28.89], [8.97, 7.52, 46.53], [8.07, 4.81, 46.47], [8.97, 7.52, 44.47], [7.16, 6.62, 44.47], [0.83, 5.71, 44.47], [8.06, 4.81, 42.47], [8.97, 7.53, 42.37], [8.06, 4.81, 39.82], [8.97, 7.52, 39.71], [8.06, 4.81, 37.71], [0.83, 5.71, 37.71], [7.16, 6.62, 37.71], [7.16, 2.09, 35.72], [8.06, 4.81, 35.61], [8.96, 7.52, 33.08], [8.06, 4.81, 32.94], [8.97, 7.52, 30.97], [7.16, 6.62, 30.98], [0.83, 5.72, 31.01], [8.08, 4.78, 28.92], [7.2, 2.1, 28.94], [3.54, 0.28, 46.53], [2.64, 6.62, 46.47], [3.54, 0.28, 44.47], [1.73, 8.43, 44.47], [4.44, 7.52, 44.47], [2.64, 6.62, 42.47], [3.54, 0.28, 42.37], [2.64, 6.62, 39.82], [3.54, 0.28, 39.71], [2.64, 6.62, 37.71], [4.45, 7.52, 37.71], [1.73, 8.43, 37.71], [1.73, 3.9, 35.72], [2.64, 6.62, 35.61], [3.55, 0.28, 33.08], [2.64, 6.62, 32.94], [3.55, 0.28, 30.97], [1.74, 8.42, 31.01], [4.45, 7.52, 30.98], [2.63, 6.61, 28.94], [1.72, 3.93, 28.94], [5.35, 5.71, 46.53], [4.45, 3.0, 46.47], [5.35, 5.71, 44.47], [3.54, 4.81, 44.47], [6.25, 3.9, 44.47], [4.44, 3.0, 42.47], [5.35, 5.72, 42.37], [4.44, 3.0, 39.82], [5.35, 5.71, 39.71], [4.45, 3.0, 37.71], [6.26, 3.9, 37.71], [3.54, 4.81, 37.71], [3.54, 0.28, 35.72], [4.45, 3.0, 35.61], [5.36, 5.72, 33.07], [4.45, 3.0, 32.93], [5.36, 5.71, 30.95], [3.54, 4.82, 30.98], [6.25, 3.9, 30.97], [4.44, 3.01, 28.9], [3.53, 0.26, 28.92], [1.73, 3.9, 46.53], [0.83, 1.18, 46.47], [1.73, 3.9, 44.47], [8.97, 3.0, 44.47], [2.64, 2.09, 44.47], [0.83, 1.19, 42.47], [1.73, 3.9, 42.37], [0.83, 1.19, 39.82], [1.73, 3.9, 39.71], [0.83, 1.19, 37.71], [2.64, 2.09, 37.71], [8.97, 3.0, 37.71], [8.97, 7.52, 35.72], [0.83, 1.19, 35.61], [1.75, 3.91, 33.09], [0.83, 1.18, 32.95], [1.74, 3.91, 30.98], [8.97, 3.0, 31.03], [2.64, 2.09, 30.99], [0.84, 1.18, 28.98], [8.98, 7.52, 28.91]], "relaxed_positions_A": [[3.4, 5.97, 7.23], [1.14, 8.73, 8.07], [1.15, 5.9, 8.89], [3.39, 0.97, 9.35], [3.39, 3.81, 9.87], [3.39, 7.61, 10.83], [1.13, 1.46, 11.25], [1.13, 5.22, 12.12], [1.13, 8.18, 12.84], [3.39, 3.65, 13.02], [3.39, 0.68, 13.74], [3.39, 6.0, 14.65], [1.13, 3.06, 14.98], [1.13, 8.38, 15.89], [1.13, 5.4, 16.62], [3.39, 0.88, 16.8], [3.39, 3.85, 17.53], [3.39, 7.59, 18.44], [1.13, 1.47, 18.77], [1.13, 5.21, 19.68], [1.13, 8.18, 20.4], [3.38, 3.61, 20.49], [3.38, 0.68, 21.27], [3.36, 5.92, 22.16], [1.14, 3.05, 22.52], [1.21, 8.26, 23.58], [1.12, 5.41, 24.07], [3.29, 1.3, 24.34], [3.42, 4.22, 25.38], [1.04, 1.68, 25.87], [7.92, 5.97, 7.23], [5.66, 8.73, 8.07], [5.68, 5.9, 8.89], [7.91, 0.97, 9.35], [7.92, 3.81, 9.87], [7.92, 7.61, 10.83], [5.66, 1.46, 11.25], [5.65, 5.22, 12.12], [5.66, 8.18, 12.84], [7.92, 3.65, 13.02], [7.92, 0.68, 13.74], [7.92, 6.0, 14.65], [5.66, 3.06, 14.98], [5.66, 8.38, 15.89], [5.66, 5.4, 16.62], [7.92, 0.88, 16.8], [7.92, 3.85, 17.53], [7.92, 7.59, 18.44], [5.66, 1.47, 18.77], [5.66, 5.21, 19.68], [5.66, 8.18, 20.4], [7.92, 3.62, 20.51], [7.93, 0.66, 21.32], [7.93, 5.94, 22.17], [5.66, 3.05, 22.59], [5.6, 8.34, 23.49], [5.59, 5.48, 24.09], [7.69, 1.45, 24.44], [7.8, 4.21, 25.39], [5.51, 1.37, 26.11], [7.16, 2.09, 46.52], [6.26, 8.43, 46.45], [7.16, 2.09, 44.45], [5.35, 1.19, 44.45], [8.07, 0.28, 44.45], [6.26, 8.43, 42.46], [7.16, 2.09, 42.35], [6.26, 8.43, 39.8], [7.16, 2.09, 39.7], [6.26, 8.43, 37.7], [8.07, 0.28, 37.7], [5.35, 1.19, 37.7], [5.36, 5.71, 35.7], [6.26, 8.43, 35.6], [7.15, 2.09, 33.04], [6.26, 8.43, 32.94], [7.16, 2.09, 30.95], [5.36, 1.19, 30.93], [8.06, 0.27, 30.96], [6.26, 8.45, 28.95], [5.35, 5.72, 28.84], [8.97, 7.52, 46.52], [8.07, 4.81, 46.45], [8.97, 7.52, 44.45], [7.16, 6.62, 44.45], [0.83, 5.71, 44.45], [8.07, 4.81, 42.46], [8.97, 7.53, 42.35], [8.07, 4.81, 39.8], [8.97, 7.53, 39.7], [8.07, 4.81, 37.7], [0.83, 5.71, 37.7], [7.16, 6.62, 37.7], [7.17, 2.09, 35.7], [8.07, 4.81, 35.6], [8.97, 7.52, 33.04], [8.07, 4.81, 32.94], [8.97, 7.52, 30.94], [7.17, 6.61, 30.93], [0.83, 5.72, 30.95], [8.08, 4.78, 28.94], [7.19, 2.09, 28.89], [3.54, 0.28, 46.52], [2.64, 6.62, 46.45], [3.54, 0.28, 44.45], [1.73, 8.43, 44.45], [4.45, 7.52, 44.45], [2.64, 6.62, 42.46], [3.54, 0.28, 42.35], [2.64, 6.62, 39.8], [3.55, 0.28, 39.7], [2.64, 6.62, 37.7], [4.45, 7.52, 37.7], [1.73, 8.43, 37.7], [1.74, 3.9, 35.7], [2.64, 6.62, 35.6], [3.55, 0.28, 33.04], [2.64, 6.62, 32.94], [3.55, 0.28, 30.94], [1.74, 8.42, 30.96], [4.45, 7.53, 30.93], [2.64, 6.62, 28.96], [1.73, 3.92, 28.89], [5.35, 5.71, 46.52], [4.45, 3.0, 46.45], [5.35, 5.71, 44.45], [3.54, 4.81, 44.45], [6.26, 3.9, 44.45], [4.45, 3.0, 42.46], [5.35, 5.72, 42.35], [4.45, 3.0, 39.8], [5.36, 5.71, 39.7], [4.45, 3.0, 37.7], [6.26, 3.9, 37.7], [3.54, 4.81, 37.7], [3.55, 0.28, 35.7], [4.45, 3.0, 35.6], [5.36, 5.71, 33.03], [4.45, 3.0, 32.93], [5.36, 5.71, 30.93], [3.55, 4.82, 30.94], [6.26, 3.9, 30.92], [4.44, 3.0, 28.92], [3.54, 0.27, 28.87], [1.73, 3.9, 46.52], [0.83, 1.19, 46.45], [1.73, 3.9, 44.45], [8.97, 3.0, 44.45], [2.64, 2.09, 44.45], [0.83, 1.19, 42.46], [1.73, 3.91, 42.35], [0.83, 1.19, 39.8], [1.74, 3.9, 39.7], [0.83, 1.19, 37.7], [2.64, 2.09, 37.7], [8.97, 3.0, 37.7], [8.98, 7.53, 35.7], [0.83, 1.19, 35.6], [1.75, 3.91, 33.04], [0.83, 1.18, 32.94], [1.74, 3.91, 30.95], [8.98, 3.0, 30.97], [2.65, 2.1, 30.94], [0.83, 1.18, 28.99], [8.98, 7.52, 28.86]], "largest_force_eV_per_A": 0.017}, "notes_on_the_results": {"known_limit": "Our DFT code often warns that a k-mesh, which is shifted off Γ, lacks the crystal's symmetry. For 107 bulk crystals with that warning, the HSE06 gaps were within 0.1 eV of VASP's. Its effect on the slabs is untested. ", "warnings": ["Alone, the slab of PbCl₂ carries a field, by which its bare levels were moved 0.14 eV."]}, "run_times": ["structure search with the learned potential PET-MAD and D3 (165 atoms): 375 s on 16 vCPUs (AMD EPYC).", "r²SCAN+rVV10 potentials and edges of a bulk crystal in our DFT code, 2 runs (7 to 12 atoms): 5 to 6 s each on 16 vCPUs (AMD EPYC).", "HSE06 band edges of a bulk crystal in our DFT code, 2 runs (7 to 12 atoms): 8 to 9 s each on 16 vCPUs (AMD EPYC, Intel Xeon).", "r²SCAN+rVV10 relaxation of a slab in our DFT code, 5 runs (60 to 165 atoms): 33 to 858 s each on 16 vCPUs (Intel Xeon).", "r²SCAN+rVV10 single point of a slab in our DFT code, 2 runs (165 atoms): 773 to 780 s each on 60 vCPUs (Intel Xeon).", "r²SCAN+rVV10 single point of a slab in our DFT code, 3 runs (60 to 105 atoms): 29 to 213 s each on 16 vCPUs (AMD EPYC, Intel Xeon)."]}